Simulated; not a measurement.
{"series": "Single impacts of Ar at 50 eV on bare Cu(111), at 30° from the normal", "what_changes": "the aim, and with it the azimuth", "about": "These values are gathered from the members' own records, and the series may have further members that aren't given here. A pair of members is compared in the methods that have both. The methods disagree on it if two put it in opposite orders, each by more than any stated margin, and it's otherwise too close to tell if one is within that margin. Signs are counted likewise. A percentage is null where the mean size is within the margin. Agreement between methods doesn't show that they're right.", "quantities": [{"quantity": "the share of its energy that the projectile takes away, in %", "methods_and_checks": ["Each value is from one trajectory of a neutral atom into a slab at rest, by Born–Oppenheimer dynamics in VASP in the functional that is named. In r²SCAN this method passed our check against measured scattering and trapping of noble gases on Pt and W, which doesn't test damage or sputtering. The periodic cells are small, which can change what leaves and the damage. Such cells were tested against much larger ones with Ar, on a learned potential. Where either cell lost an atom off its top, both lost as many in about 70%. The counts of broken bonds differed by 28% of their mean. Bonds are judged by distance."], "members": [{"member": "point 1 of an evenly scattered sequence", "note": "In r²SCAN: The Ar is reflected, and keeps 13.74 eV (27.5% of its energy). Nothing else leaves within 214 fs. Once relaxed, atoms of the slab that have moved by over 1 Å: 4 Cu (the deepest began 2.1 Å beneath the host's top), of which 3 took a like atom's place. The furthest move is 2.50 Å. Bonds between its remaining atoms that are broken: 22 Cu–Cu. New ones: 16 Cu–Cu (2.51 to 2.59 Å).", "r²SCAN": 27.5}, {"member": "point 2 of an evenly scattered sequence", "note": "In r²SCAN: The Ar is reflected, and keeps 8.15 eV (16.3% of its energy). Nothing else leaves within 538 fs. Once relaxed, atoms of the slab that have moved by over 1 Å: 4 Cu (the deepest began 2.1 Å beneath the host's top), of which 3 took a like atom's place. The furthest move is 3.56 Å. Bonds between its remaining atoms that are broken: 24 Cu–Cu. New ones: 18 Cu–Cu (2.51 to 2.59 Å).", "r²SCAN": 16.3}]}, {"quantity": "the projectile's greatest depth beneath the host's highest atom, in Å", "methods_and_checks": ["Each value is from one trajectory of a neutral atom into a slab at rest, by Born–Oppenheimer dynamics in VASP in the functional that is named. In r²SCAN this method passed our check against measured scattering and trapping of noble gases on Pt and W, which doesn't test damage or sputtering."], "members": [{"member": "point 1 of an evenly scattered sequence", "r²SCAN": -1.09}, {"member": "point 2 of an evenly scattered sequence", "r²SCAN": -0.71}]}, {"quantity": "the greatest kinetic energy of any of the slab's atoms, in eV", "methods_and_checks": ["Each value is from one trajectory of a neutral atom into a slab at rest, by Born–Oppenheimer dynamics in VASP in the functional that is named. In r²SCAN this method passed our check against measured scattering and trapping of noble gases on Pt and W, which doesn't test damage or sputtering."], "members": [{"member": "point 1 of an evenly scattered sequence", "r²SCAN": 32.44}, {"member": "point 2 of an evenly scattered sequence", "r²SCAN": 31.68}]}, {"quantity": "the potential energy at the step with the greatest force on the projectile, in eV", "methods_and_checks": ["Single points in VASP on structures from one r²SCAN trajectory for each member, counted from the slab at rest and the projectile far away. All the methods share those structures, and what an impact leaves is partly chance, so their agreement doesn't make a jump between members a trend. No such energy has been checked against a measurement."], "members": [{"member": "point 1 of an evenly scattered sequence", "r²SCAN": 27.61, "r²SCAN+rVV10": 27.4, "PBEsol": 26.79, "RPBE": 28.59}, {"member": "point 2 of an evenly scattered sequence", "r²SCAN": 28.42, "r²SCAN+rVV10": 28.2, "PBEsol": 27.48, "RPBE": 29.64}], "agreement": {"margin": 0.2, "all methods": {"on_each_member's_sign": {"agree": 2, "disagree": 0}, "on_each_pair's_order": {"agree": 1, "disagree": 0}}, "r²SCAN+rVV10 against r²SCAN": {"on_each_member's_sign": {"agree": 2, "disagree": 0}, "on_each_pair's_order": {"agree": 1, "disagree": 0}, "mean_difference": -0.215, "mean_absolute_difference_as_percent_of_the_mean_size": 0.8, "mean_absolute_difference_in_changes_between_members_as_percent_of_their_mean_size": 1.2}, "PBEsol against r²SCAN": {"on_each_member's_sign": {"agree": 2, "disagree": 0}, "on_each_pair's_order": {"agree": 1, "disagree": 0}, "mean_difference": -0.88, "mean_absolute_difference_as_percent_of_the_mean_size": 3.1, "mean_absolute_difference_in_changes_between_members_as_percent_of_their_mean_size": 14.8}, "RPBE against r²SCAN": {"on_each_member's_sign": {"agree": 2, "disagree": 0}, "on_each_pair's_order": {"agree": 1, "disagree": 0}, "mean_difference": 1.1, "mean_absolute_difference_as_percent_of_the_mean_size": 3.9, "mean_absolute_difference_in_changes_between_members_as_percent_of_their_mean_size": 29.6}}}, {"quantity": "the lasting energy of the relaxed slab and of all that left it, in eV", "methods_and_checks": ["Single points in VASP on structures from one r²SCAN trajectory for each member, counted from the slab at rest and the projectile far away. All the methods share those structures, and what an impact leaves is partly chance, so their agreement doesn't make a jump between members a trend. No such energy has been checked against a measurement. The periodic cells are small, which can change what leaves and the damage. Such cells were tested against much larger ones with Ar, on a learned potential. Where either cell lost an atom off its top, both lost as many in about 70%. The counts of broken bonds differed by 28% of their mean. Bonds are judged by distance."], "members": [{"member": "point 1 of an evenly scattered sequence", "note": "One k-point couples the damage to its periodic images, so each method's value includes +0.20 eV, by which a shifted 2×2 mesh changes r²SCAN's on the same structures.", "r²SCAN": 1.82, "r²SCAN+rVV10": 1.91, "PBEsol": 1.93, "RPBE": 1.32}, {"member": "point 2 of an evenly scattered sequence", "note": "One k-point couples the damage to its periodic images, so each method's value includes +0.23 eV, by which a shifted 2×2 mesh changes r²SCAN's on the same structures.", "r²SCAN": 1.83, "r²SCAN+rVV10": 1.92, "PBEsol": 1.95, "RPBE": 1.32}], "agreement": {"margin": 0.3, "all methods": {"on_each_member's_sign": {"agree": 2, "disagree": 0}, "on_each_pair's_order": {"agree": 0, "disagree": 0, "too_close_to_tell": 1}}, "r²SCAN+rVV10 against r²SCAN": {"on_each_member's_sign": {"agree": 2, "disagree": 0}, "on_each_pair's_order": {"agree": 0, "disagree": 0, "too_close_to_tell": 1}, "mean_difference": 0.09, "mean_absolute_difference_as_percent_of_the_mean_size": 4.9, "mean_absolute_difference_in_changes_between_members_as_percent_of_their_mean_size": null}, "PBEsol against r²SCAN": {"on_each_member's_sign": {"agree": 2, "disagree": 0}, "on_each_pair's_order": {"agree": 0, "disagree": 0, "too_close_to_tell": 1}, "mean_difference": 0.115, "mean_absolute_difference_as_percent_of_the_mean_size": 6.3, "mean_absolute_difference_in_changes_between_members_as_percent_of_their_mean_size": null}, "RPBE against r²SCAN": {"on_each_member's_sign": {"agree": 2, "disagree": 0}, "on_each_pair's_order": {"agree": 0, "disagree": 0, "too_close_to_tell": 1}, "mean_difference": -0.505, "mean_absolute_difference_as_percent_of_the_mean_size": 27.7, "mean_absolute_difference_in_changes_between_members_as_percent_of_their_mean_size": null}}}]}